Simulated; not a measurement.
{"material": "P4₂/mnm PbO₂(100) on R-3m RbLuSe₂(10-11)", "family": "junctions of semiconductors and insulators", "design": {"substrate": "RbLuSe2", "film": "PbO2", "fit": 1}, "method": "Our DFT code. r²SCAN+rVV10 with PAW at 480 eV and a dipole correction, on two stoichiometric slabs that meet at one interface, in vacuum. A metal's slab is about 12 Å thick, and another's about 18 to 22 Å, or less in the densest crystals. The learned potential PET-MAD, with D3, thins the strained film, relaxes each slab's far face, and searches the placings of a few stored endings. It moves a magnetic metal, and some other magnets, only as a whole, and those thin as a usual metal does. For up to three pairs of endings, DFT then relaxes up to 6 Å on each side of the interface, with the rest of the film rigid, and the same atoms of each slab alone. The values are those of the pair with the highest work of separation less the cost of its two cuts, which is the potential's less what the bare slabs gain in DFT. Band edges are the unstrained bulk crystals' in HSE06, plus spin–orbit shifts from r²SCAN in VASP where an element is as heavy as Cu (in a magnet, only with Se, Br, Te or I). They are lined up by the atoms' potentials in each slab's middle, and followed to the interface along any field there. Where a metal's carriers enter r²SCAN's own bands, they are read just behind the relaxed atoms. The crystals were relaxed once beforehand in VASP's r²SCAN+rVV10, and PET-MAD ranked their faces.", "check_against_measurements": {"summary": "The valence offsets were compared with published measurements on 103 pairs, whatever face was measured, and the conduction offsets on 40, many of them derived from measured gaps. They were 0.91 and 0.93 eV off (root mean square). Half of the valence offsets were within 0.38 eV, but 19 missed by over 1 eV, and the worst by 3.9 eV. Sorted afterwards, those with a face that is said to be made neutral by a partly filled plane, or with a warning of a field, did no better than predicting no change, and those with a gap of over 6 eV were about 1.2 eV off. The work and the dipole are unchecked. About a fifth of the library was added after this comparison: most of its magnets, ordered alloys and semimetals, every crystal of over 24 atoms, and those with Pr, Nd or a noble gas.", "properties": {"valence offset": {"bar": "missed, with a mean error in a change of 0.92 eV, against a bar of 0.35 and 1.76 for predicting no change", "least_change_taken_as_resolved": "0.95 eV"}, "conduction offset": {"bar": "missed, with a mean error in a change of 0.70 eV, against a bar of 0.35 and 1.42 for predicting no change", "least_change_taken_as_resolved": "0.95 eV"}}}, "known_limit": "Where our DFT code holds a lanthanide's 4f shell in the core, it uses pslibrary's PAW files with an added f projector. That projector was set by agreement with VASP, so a repeat in VASP isn't wholly independent.", "no_result": "PbO₂ has no gap in HSE06 with spin–orbit coupling.", "run_times": ["structure search with the learned potential PET-MAD and D3 (156 atoms): 270 s on 16 vCPUs (Intel Xeon).", "r²SCAN+rVV10 potentials and edges of a bulk crystal in our DFT code (4 atoms): 6 s on 16 vCPUs (AMD EPYC).", "HSE06 band edges of a bulk crystal in our DFT code (4 atoms): 39 s on 16 vCPUs (AMD EPYC).", "r²SCAN+rVV10 potentials and edges of a bulk crystal in our DFT code (6 atoms): 19 s on 16 vCPUs (Intel Xeon).", "HSE06 band edges of a bulk crystal in our DFT code (6 atoms): 9 s on 16 vCPUs (AMD EPYC)."]}